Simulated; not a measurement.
{"series": "Thermal ALD from Rh(CH2CHCHCH2)Cp and N2H4", "what_changes": "the film or its face", "about": "These values are gathered from the members' own records, and the series may have further members that aren't given here. A pair of members is compared in the methods that have both. The methods disagree on it if two put it in opposite orders, each by more than any stated margin, and it's otherwise too close to tell if one is within that margin. Signs are counted likewise. A percentage is null where the mean size is within the margin. Agreement between methods doesn't show that they're right.", "quantities": [{"quantity": "the lowest temperature at which the film grows, limited or not, in K", "methods_and_checks": ["Our own mean-field simulations of thermal ALD on one face of the film, every 25 °C from 50 to 650 °C, with rate constants from plane-wave DFT: rev-vdW-DF2's structures and vibrations, and each functional's single points. Doses are 10 Pa of the precursor for 2 s and 100 Pa of each co-reactant for 10 s. optB88-vdW is close kin to rev-vdW-DF2, and RPBE has no dispersion, which can give a molecule a false barrier to landing. The model has only the film's own surface and buries free carbon only where a quantity says so, so it can miss the decomposition that ends a real window. It assumes that by-products never return, so that an uphill cycle can run, that a dose of Si or B limits itself, and that just one layer of a compound film can react in a cycle, and mixes freely. It also assumes that H and a co-reactant's own species don't crowd the precursor's, though in DFT's layers they do. Many windows rest on that, so a note gives rev-vdW-DF2's value with shared crowding where it differs. Each cycle has its own list of steps, whose choice can change a carbon-bearing precursor's growth hundreds of times, and decide whether there is any. A full layer can jam, since a step's products need their whole size in it, which can give a false lack of growth. Growth can be very sensitive to those sizes: making one residue 7% smaller cut one cycle's a hundredfold, and giving fragments that differ only in H their own sizes, in place of one, moved some onsets by over 200 K, in several functionals alike. Growth counts as the film's where it's near its composition, the precursor doesn't go on depositing with its residues, and no one foreign solid stays favoured, with over one atom a nm² of its foreign elements on the face, through all the doses (in unlimited growth, the precursor's) of the last cycle, or of most of the last ones where they swing. One usually is after some dose, so a real film may be impure. Growth doesn't count as self-limited where a longer dose of the precursor, or of a co-reactant with Al or Zn, was found to raise the deposit steeply, to several layers. All four functionals put every checked deposition from a halide, a carbonyl or RuO4 too far uphill, by about half of its enthalpy's mean size, so a lack of growth, or etching, may be false even where they agree. This model missed our pass mark against published processes (70% of each outcome right, and temperatures within 50 K, better than guessing their median and 75% in order). So did an earlier version, whose cases guided its changes. It ran at its own doses, on flat faces, and is fitted to no case, but wasn't built blind to any. Growth counted, self-limited or not, at any temperature that the paper tried, unless one foreign solid stayed favoured. The figures are rev-vdW-DF2's. Its new cases are too few for a pass. Of 6 processes that grew the metal, it grew it in 3, but all of those are just old cases with one more dose. In 6 that grew an oxide or a nitride, it grew no metal, but nothing else either. For 7 precursors, its temperatures of decomposition were a mean 219 K from the published ones (42% of the absolute temperature; +162 K with its sign), or 120 K (23%; +40 K) if their carbon can become graphite, against 85 K for guessing their median. Many of the published ones are only upper bounds, and one is disputed. On the old cases, which are no test of the changes, it grew the metal in 19 of the 24 that did (RPBE in 4, and rev-vdW-DF2 in 2 if every adsorbate crowds every other), and wrongly in 3 of the 11 that didn't. It was off by 78 K (16%; +58 K) in 18 lowest reported temperatures of growth, against 47 K for guessing, and by 267 K (50%; +255 K) in 8 of decomposition, or 126 K (24%; +37 K) with graphite, against 86 K. Temperatures outside 50 to 650 °C count as those ends, and without graphite 9 of the 15 precursors didn't decompose below 650 °C. Most of the processes that grew the metal burn the ligands of Ru, Rh or Ir, and none confirms the model's growth from a chloride, or of a silicide or an aluminide. The model also missed our pass mark on published processes for Co, Cu, Ni, Pt, W and four nitrides, with no silicide or aluminide among them. They were listed beforehand, but the model was then changed after runs on closely related cycles, and a few weren't calculated. In rev-vdW-DF2 it grew the metal in 13 of 15 that did (7 if every adsorbate crowds every other, and 4 in RPBE), though two of those were only a Cu precursor's own decomposition. The count stayed at 13 until more of nitrogen's steps were added, which made it 14, but that came after these results had been seen, so the gain is no test. It grew the metal in just 2 of 12 more that had been set aside as poorer tests. It grew a conducting nitride in 2 of 10 that did, and only from 450 °C. Of 28 that gave an oxide, another nitride or nothing, it wrongly grew the conductor in 11 (4 with that crowding), and nothing in 14. With O₂ or O₃ as the only co-reactant, all 12 processes of Co, Cu, Ni and W really gave oxides, but it gave the metal in 7. It was off by a mean 122 K (23% of the absolute temperature; +89 K with its sign) in 11 lowest reported temperatures of growth, most of all on the nitrides, against 79 K for guessing their median. In 11 temperatures of decomposition, many only bounds and none on Cu or Ni, it was off by 264 K (51%; +264 K), or 135 K (26%; +84 K) with graphite, against 66 K. Those figures count as 650 °C the 2 that didn't grow below that, and the 7 that didn't decompose (1 with graphite)."], "members": [{"member": "Rh(100)", "note": "With shared crowding, 798 K. The cycles already deposit from 648 K in rev-vdW-DF2 (solid C), 373 K in r²SCAN+rVV10 (solid C), 423 K in optB88-vdW (solid C) and 723 K in RPBE (solid C), and only the favouring of that solid keeps this from counting. How much of it would form wasn't calculated. As the precursor lands, a ligand already lets go of much of its hold on the metal, so its binding includes that, and its first barriers aren't those of the whole molecule. Whether a search finds such a form is partly chance, and can make similar precursors' binding differ by over 2 eV. The precursor's carbon has no sink in the model's main runs, so any that stays shuts the face, and limits the growth by assumption. A lack of deposition by the precursor alone, or a window's upper end, is therefore no sign that it's stable. In the other limit, if its carbon can also become graphite with no barrier, which may be too easy, the precursor alone first goes on depositing at 275 °C in rev-vdW-DF2. Only bare C atoms and chains become graphite, so any other fragments can jam the face, and delay that by over 100 K. Near or below the simulated amounts of C*, DFT's layers rebuild the face or react, so their saturation is unsure, and a real face may go on reacting.", "rev-vdW-DF2": 698.0, "r²SCAN+rVV10": 723.0, "optB88-vdW": 698.0, "RPBE": 748.0}, {"member": "Rh(111)", "note": "With shared crowding, 798 K. The cycles already deposit from 623 K in optB88-vdW (solid C) and 623 K in RPBE (solid C), and only the favouring of that solid keeps this from counting. How much of it would form wasn't calculated. At 375 °C rev-vdW-DF2 favours solid C after Rh(CH2CHCHCH2)Cp, by 0.99 eV an atom. The model keeps such atoms on top, for another dose to remove, so a real film may be less pure, or that solid. As the precursor lands, a ligand already lets go of much of its hold on the metal, so its binding includes that, and its first barriers aren't those of the whole molecule. Whether a search finds such a form is partly chance, and can make similar precursors' binding differ by over 2 eV. The precursor's carbon has no sink in the model's main runs, so any that stays shuts the face, and limits the growth by assumption. A lack of deposition by the precursor alone, or a window's upper end, is therefore no sign that it's stable. In the other limit, if its carbon can also become graphite with no barrier, which may be too easy, the precursor alone first goes on depositing at 450 °C in rev-vdW-DF2. Only bare C atoms and chains become graphite, so any other fragments can jam the face, and delay that by over 100 K.", "rev-vdW-DF2": 623.0, "r²SCAN+rVV10": 673.0, "optB88-vdW": 648.0, "RPBE": 648.0}, {"member": "Rh(211)", "note": "With shared crowding, 673 K. The cycles already deposit from 573 K in rev-vdW-DF2 (solid C), 573 K in r²SCAN+rVV10 (solid C), 548 K in optB88-vdW (solid C) and 548 K in RPBE (solid C), and only the favouring of that solid keeps this from counting. How much of it would form wasn't calculated. At 375 °C rev-vdW-DF2 favours solid C after Rh(CH2CHCHCH2)Cp, by 1.08 eV an atom. The model keeps such atoms on top, for another dose to remove, so a real film may be less pure, or that solid. In the model all sites are alike, and each fragment and top has the best place that was found, so on this face every site can act as the step's edge, and the terraces have no paths of their own. As the precursor lands, a ligand already lets go of much of its hold on the metal, so its binding includes that, and its first barriers aren't those of the whole molecule. Whether a search finds such a form is partly chance, and can make similar precursors' binding differ by over 2 eV. The precursor's carbon has no sink in the model's main runs, so any that stays shuts the face, and limits the growth by assumption. A lack of deposition by the precursor alone, or a window's upper end, is therefore no sign that it's stable. In the other limit, if its carbon can also become graphite with no barrier, which may be too easy, the precursor alone first goes on depositing at 325 °C in rev-vdW-DF2. Only bare C atoms and chains become graphite, so any other fragments can jam the face, and delay that by over 100 K.", "rev-vdW-DF2": 623.0, "r²SCAN+rVV10": 623.0, "optB88-vdW": 598.0, "RPBE": 573.0}], "agreement": {"margin": 25.0, "all methods but RPBE": {"on_each_member's_sign": {"agree": 3, "disagree": 0}, "on_each_pair's_order": {"agree": 2, "disagree": 0, "too_close_to_tell": 1}}, "all methods": {"on_each_member's_sign": {"agree": 3, "disagree": 0}, "on_each_pair's_order": {"agree": 2, "disagree": 0, "too_close_to_tell": 1}}, "r²SCAN+rVV10 against rev-vdW-DF2": {"on_each_member's_sign": {"agree": 3, "disagree": 0}, "on_each_pair's_order": {"agree": 2, "disagree": 0, "too_close_to_tell": 1}, "mean_difference": 25.0, "mean_absolute_difference_as_percent_of_the_mean_size": 3.9, "mean_absolute_difference_in_changes_between_members_as_percent_of_their_mean_size": 66.7}, "optB88-vdW against rev-vdW-DF2": {"on_each_member's_sign": {"agree": 3, "disagree": 0}, "on_each_pair's_order": {"agree": 2, "disagree": 0, "too_close_to_tell": 1}, "mean_difference": 0.0, "mean_absolute_difference_as_percent_of_the_mean_size": 2.6, "mean_absolute_difference_in_changes_between_members_as_percent_of_their_mean_size": 66.7}, "RPBE against rev-vdW-DF2": {"on_each_member's_sign": {"agree": 3, "disagree": 0}, "on_each_pair's_order": {"agree": 2, "disagree": 0, "too_close_to_tell": 1}, "mean_difference": 8.33, "mean_absolute_difference_as_percent_of_the_mean_size": 6.4, "mean_absolute_difference_in_changes_between_members_as_percent_of_their_mean_size": 133.3}}}, {"quantity": "the lowest temperature at which one dose of the precursor by itself leaves a C atom a nm² in broken ligands, in K", "methods_and_checks": ["Our own mean-field simulations of thermal ALD on one face of the film, every 25 °C from 50 to 650 °C, with rate constants from plane-wave DFT: rev-vdW-DF2's structures and vibrations, and each functional's single points. Doses are 10 Pa of the precursor for 2 s and 100 Pa of each co-reactant for 10 s. optB88-vdW is close kin to rev-vdW-DF2, and RPBE has no dispersion, which can give a molecule a false barrier to landing. The model has only the film's own surface and buries free carbon only where a quantity says so, so it can miss the decomposition that ends a real window. It assumes that by-products never return, so that an uphill cycle can run, that a dose of Si or B limits itself, and that just one layer of a compound film can react in a cycle, and mixes freely. It also assumes that H and a co-reactant's own species don't crowd the precursor's, though in DFT's layers they do. Many windows rest on that, so a note gives rev-vdW-DF2's value with shared crowding where it differs. Each cycle has its own list of steps, whose choice can change a carbon-bearing precursor's growth hundreds of times, and decide whether there is any. A full layer can jam, since a step's products need their whole size in it, which can give a false lack of growth. Growth can be very sensitive to those sizes: making one residue 7% smaller cut one cycle's a hundredfold, and giving fragments that differ only in H their own sizes, in place of one, moved some onsets by over 200 K, in several functionals alike. Growth counts as the film's where it's near its composition, the precursor doesn't go on depositing with its residues, and no one foreign solid stays favoured, with over one atom a nm² of its foreign elements on the face, through all the doses (in unlimited growth, the precursor's) of the last cycle, or of most of the last ones where they swing. One usually is after some dose, so a real film may be impure. Growth doesn't count as self-limited where a longer dose of the precursor, or of a co-reactant with Al or Zn, was found to raise the deposit steeply, to several layers. All four functionals put every checked deposition from a halide, a carbonyl or RuO4 too far uphill, by about half of its enthalpy's mean size, so a lack of growth, or etching, may be false even where they agree. This model missed our pass mark against published processes (70% of each outcome right, and temperatures within 50 K, better than guessing their median and 75% in order). So did an earlier version, whose cases guided its changes. It ran at its own doses, on flat faces, and is fitted to no case, but wasn't built blind to any. Growth counted, self-limited or not, at any temperature that the paper tried, unless one foreign solid stayed favoured. The figures are rev-vdW-DF2's. Its new cases are too few for a pass. Of 6 processes that grew the metal, it grew it in 3, but all of those are just old cases with one more dose. In 6 that grew an oxide or a nitride, it grew no metal, but nothing else either. For 7 precursors, its temperatures of decomposition were a mean 219 K from the published ones (42% of the absolute temperature; +162 K with its sign), or 120 K (23%; +40 K) if their carbon can become graphite, against 85 K for guessing their median. Many of the published ones are only upper bounds, and one is disputed. On the old cases, which are no test of the changes, it grew the metal in 19 of the 24 that did (RPBE in 4, and rev-vdW-DF2 in 2 if every adsorbate crowds every other), and wrongly in 3 of the 11 that didn't. It was off by 78 K (16%; +58 K) in 18 lowest reported temperatures of growth, against 47 K for guessing, and by 267 K (50%; +255 K) in 8 of decomposition, or 126 K (24%; +37 K) with graphite, against 86 K. Temperatures outside 50 to 650 °C count as those ends, and without graphite 9 of the 15 precursors didn't decompose below 650 °C. Most of the processes that grew the metal burn the ligands of Ru, Rh or Ir, and none confirms the model's growth from a chloride, or of a silicide or an aluminide. The model also missed our pass mark on published processes for Co, Cu, Ni, Pt, W and four nitrides, with no silicide or aluminide among them. They were listed beforehand, but the model was then changed after runs on closely related cycles, and a few weren't calculated. In rev-vdW-DF2 it grew the metal in 13 of 15 that did (7 if every adsorbate crowds every other, and 4 in RPBE), though two of those were only a Cu precursor's own decomposition. The count stayed at 13 until more of nitrogen's steps were added, which made it 14, but that came after these results had been seen, so the gain is no test. It grew the metal in just 2 of 12 more that had been set aside as poorer tests. It grew a conducting nitride in 2 of 10 that did, and only from 450 °C. Of 28 that gave an oxide, another nitride or nothing, it wrongly grew the conductor in 11 (4 with that crowding), and nothing in 14. With O₂ or O₃ as the only co-reactant, all 12 processes of Co, Cu, Ni and W really gave oxides, but it gave the metal in 7. It was off by a mean 122 K (23% of the absolute temperature; +89 K with its sign) in 11 lowest reported temperatures of growth, most of all on the nitrides, against 79 K for guessing their median. In 11 temperatures of decomposition, many only bounds and none on Cu or Ni, it was off by 264 K (51%; +264 K), or 135 K (26%; +84 K) with graphite, against 66 K. Those figures count as 650 °C the 2 that didn't grow below that, and the 7 that didn't decompose (1 with graphite)."], "members": [{"member": "Rh(100)", "note": "Perhaps lower in rev-vdW-DF2, r²SCAN+rVV10, optB88-vdW and RPBE. As the precursor lands, a ligand already lets go of much of its hold on the metal, so its binding includes that, and its first barriers aren't those of the whole molecule. Whether a search finds such a form is partly chance, and can make similar precursors' binding differ by over 2 eV. The precursor's carbon has no sink in the model's main runs, so any that stays shuts the face, and limits the growth by assumption. A lack of deposition by the precursor alone, or a window's upper end, is therefore no sign that it's stable. In the other limit, if its carbon can also become graphite with no barrier, which may be too easy, the precursor alone first goes on depositing at 275 °C in rev-vdW-DF2. Only bare C atoms and chains become graphite, so any other fragments can jam the face, and delay that by over 100 K. Near or below the simulated amounts of C*, DFT's layers rebuild the face or react, so their saturation is unsure, and a real face may go on reacting.", "rev-vdW-DF2": 323.0, "r²SCAN+rVV10": 323.0, "optB88-vdW": 323.0, "RPBE": 323.0}, {"member": "Rh(111)", "note": "Perhaps lower in rev-vdW-DF2, r²SCAN+rVV10, optB88-vdW and RPBE. As the precursor lands, a ligand already lets go of much of its hold on the metal, so its binding includes that, and its first barriers aren't those of the whole molecule. Whether a search finds such a form is partly chance, and can make similar precursors' binding differ by over 2 eV. The precursor's carbon has no sink in the model's main runs, so any that stays shuts the face, and limits the growth by assumption. A lack of deposition by the precursor alone, or a window's upper end, is therefore no sign that it's stable. In the other limit, if its carbon can also become graphite with no barrier, which may be too easy, the precursor alone first goes on depositing at 450 °C in rev-vdW-DF2. Only bare C atoms and chains become graphite, so any other fragments can jam the face, and delay that by over 100 K.", "rev-vdW-DF2": 323.0, "r²SCAN+rVV10": 323.0, "optB88-vdW": 323.0, "RPBE": 323.0}, {"member": "Rh(211)", "note": "Perhaps lower in rev-vdW-DF2, r²SCAN+rVV10 and optB88-vdW. In the model all sites are alike, and each fragment and top has the best place that was found, so on this face every site can act as the step's edge, and the terraces have no paths of their own. As the precursor lands, a ligand already lets go of much of its hold on the metal, so its binding includes that, and its first barriers aren't those of the whole molecule. Whether a search finds such a form is partly chance, and can make similar precursors' binding differ by over 2 eV. The precursor's carbon has no sink in the model's main runs, so any that stays shuts the face, and limits the growth by assumption. A lack of deposition by the precursor alone, or a window's upper end, is therefore no sign that it's stable. In the other limit, if its carbon can also become graphite with no barrier, which may be too easy, the precursor alone first goes on depositing at 325 °C in rev-vdW-DF2. Only bare C atoms and chains become graphite, so any other fragments can jam the face, and delay that by over 100 K.", "rev-vdW-DF2": 323.0, "r²SCAN+rVV10": 323.0, "optB88-vdW": 323.0, "RPBE": 348.0}], "agreement": {"margin": 25.0, "all methods but RPBE": {"on_each_member's_sign": {"agree": 3, "disagree": 0}, "on_each_pair's_order": {"agree": 0, "disagree": 0, "too_close_to_tell": 3}}, "all methods": {"on_each_member's_sign": {"agree": 3, "disagree": 0}, "on_each_pair's_order": {"agree": 0, "disagree": 0, "too_close_to_tell": 3}}, "r²SCAN+rVV10 against rev-vdW-DF2": {"on_each_member's_sign": {"agree": 3, "disagree": 0}, "on_each_pair's_order": {"agree": 0, "disagree": 0, "too_close_to_tell": 3}, "mean_difference": 0.0, "mean_absolute_difference_as_percent_of_the_mean_size": 0.0, "mean_absolute_difference_in_changes_between_members_as_percent_of_their_mean_size": null}, "optB88-vdW against rev-vdW-DF2": {"on_each_member's_sign": {"agree": 3, "disagree": 0}, "on_each_pair's_order": {"agree": 0, "disagree": 0, "too_close_to_tell": 3}, "mean_difference": 0.0, "mean_absolute_difference_as_percent_of_the_mean_size": 0.0, "mean_absolute_difference_in_changes_between_members_as_percent_of_their_mean_size": null}, "RPBE against rev-vdW-DF2": {"on_each_member's_sign": {"agree": 3, "disagree": 0}, "on_each_pair's_order": {"agree": 0, "disagree": 0, "too_close_to_tell": 3}, "mean_difference": 8.33, "mean_absolute_difference_as_percent_of_the_mean_size": 2.6, "mean_absolute_difference_in_changes_between_members_as_percent_of_their_mean_size": null}}}, {"quantity": "the lowest temperature at which the precursor by itself goes on depositing if its carbon can also become graphite with no barrier, in K", "methods_and_checks": ["Our own mean-field simulations of thermal ALD on one face of the film, every 25 °C from 50 to 650 °C, with rate constants from plane-wave DFT: rev-vdW-DF2's structures and vibrations, and each functional's single points. Doses are 10 Pa of the precursor for 2 s and 100 Pa of each co-reactant for 10 s. optB88-vdW is close kin to rev-vdW-DF2, and RPBE has no dispersion, which can give a molecule a false barrier to landing. The model has only the film's own surface and buries free carbon only where a quantity says so, so it can miss the decomposition that ends a real window. It assumes that by-products never return, so that an uphill cycle can run, that a dose of Si or B limits itself, and that just one layer of a compound film can react in a cycle, and mixes freely. It also assumes that H and a co-reactant's own species don't crowd the precursor's, though in DFT's layers they do. Many windows rest on that, so a note gives rev-vdW-DF2's value with shared crowding where it differs. Each cycle has its own list of steps, whose choice can change a carbon-bearing precursor's growth hundreds of times, and decide whether there is any. A full layer can jam, since a step's products need their whole size in it, which can give a false lack of growth. Growth can be very sensitive to those sizes: making one residue 7% smaller cut one cycle's a hundredfold, and giving fragments that differ only in H their own sizes, in place of one, moved some onsets by over 200 K, in several functionals alike. Growth counts as the film's where it's near its composition, the precursor doesn't go on depositing with its residues, and no one foreign solid stays favoured, with over one atom a nm² of its foreign elements on the face, through all the doses (in unlimited growth, the precursor's) of the last cycle, or of most of the last ones where they swing. One usually is after some dose, so a real film may be impure. Growth doesn't count as self-limited where a longer dose of the precursor, or of a co-reactant with Al or Zn, was found to raise the deposit steeply, to several layers. All four functionals put every checked deposition from a halide, a carbonyl or RuO4 too far uphill, by about half of its enthalpy's mean size, so a lack of growth, or etching, may be false even where they agree. This model missed our pass mark against published processes (70% of each outcome right, and temperatures within 50 K, better than guessing their median and 75% in order). So did an earlier version, whose cases guided its changes. It ran at its own doses, on flat faces, and is fitted to no case, but wasn't built blind to any. Growth counted, self-limited or not, at any temperature that the paper tried, unless one foreign solid stayed favoured. The figures are rev-vdW-DF2's. Its new cases are too few for a pass. Of 6 processes that grew the metal, it grew it in 3, but all of those are just old cases with one more dose. In 6 that grew an oxide or a nitride, it grew no metal, but nothing else either. For 7 precursors, its temperatures of decomposition were a mean 219 K from the published ones (42% of the absolute temperature; +162 K with its sign), or 120 K (23%; +40 K) if their carbon can become graphite, against 85 K for guessing their median. Many of the published ones are only upper bounds, and one is disputed. On the old cases, which are no test of the changes, it grew the metal in 19 of the 24 that did (RPBE in 4, and rev-vdW-DF2 in 2 if every adsorbate crowds every other), and wrongly in 3 of the 11 that didn't. It was off by 78 K (16%; +58 K) in 18 lowest reported temperatures of growth, against 47 K for guessing, and by 267 K (50%; +255 K) in 8 of decomposition, or 126 K (24%; +37 K) with graphite, against 86 K. Temperatures outside 50 to 650 °C count as those ends, and without graphite 9 of the 15 precursors didn't decompose below 650 °C. Most of the processes that grew the metal burn the ligands of Ru, Rh or Ir, and none confirms the model's growth from a chloride, or of a silicide or an aluminide. The model also missed our pass mark on published processes for Co, Cu, Ni, Pt, W and four nitrides, with no silicide or aluminide among them. They were listed beforehand, but the model was then changed after runs on closely related cycles, and a few weren't calculated. In rev-vdW-DF2 it grew the metal in 13 of 15 that did (7 if every adsorbate crowds every other, and 4 in RPBE), though two of those were only a Cu precursor's own decomposition. The count stayed at 13 until more of nitrogen's steps were added, which made it 14, but that came after these results had been seen, so the gain is no test. It grew the metal in just 2 of 12 more that had been set aside as poorer tests. It grew a conducting nitride in 2 of 10 that did, and only from 450 °C. Of 28 that gave an oxide, another nitride or nothing, it wrongly grew the conductor in 11 (4 with that crowding), and nothing in 14. With O₂ or O₃ as the only co-reactant, all 12 processes of Co, Cu, Ni and W really gave oxides, but it gave the metal in 7. It was off by a mean 122 K (23% of the absolute temperature; +89 K with its sign) in 11 lowest reported temperatures of growth, most of all on the nitrides, against 79 K for guessing their median. In 11 temperatures of decomposition, many only bounds and none on Cu or Ni, it was off by 264 K (51%; +264 K), or 135 K (26%; +84 K) with graphite, against 66 K. Those figures count as 650 °C the 2 that didn't grow below that, and the 7 that didn't decompose (1 with graphite)."], "members": [{"member": "Rh(100)", "note": "As the precursor lands, a ligand already lets go of much of its hold on the metal, so its binding includes that, and its first barriers aren't those of the whole molecule. Whether a search finds such a form is partly chance, and can make similar precursors' binding differ by over 2 eV. The precursor's carbon has no sink in the model's main runs, so any that stays shuts the face, and limits the growth by assumption. A lack of deposition by the precursor alone, or a window's upper end, is therefore no sign that it's stable. In the other limit, if its carbon can also become graphite with no barrier, which may be too easy, the precursor alone first goes on depositing at 275 °C in rev-vdW-DF2. Only bare C atoms and chains become graphite, so any other fragments can jam the face, and delay that by over 100 K. Near or below the simulated amounts of C*, DFT's layers rebuild the face or react, so their saturation is unsure, and a real face may go on reacting.", "rev-vdW-DF2": 548.0, "r²SCAN+rVV10": 623.0, "optB88-vdW": 473.0, "RPBE": 473.0}, {"member": "Rh(111)", "note": "As the precursor lands, a ligand already lets go of much of its hold on the metal, so its binding includes that, and its first barriers aren't those of the whole molecule. Whether a search finds such a form is partly chance, and can make similar precursors' binding differ by over 2 eV. The precursor's carbon has no sink in the model's main runs, so any that stays shuts the face, and limits the growth by assumption. A lack of deposition by the precursor alone, or a window's upper end, is therefore no sign that it's stable. In the other limit, if its carbon can also become graphite with no barrier, which may be too easy, the precursor alone first goes on depositing at 450 °C in rev-vdW-DF2. Only bare C atoms and chains become graphite, so any other fragments can jam the face, and delay that by over 100 K.", "rev-vdW-DF2": 723.0, "r²SCAN+rVV10": 773.0, "optB88-vdW": 723.0, "RPBE": 648.0}, {"member": "Rh(211)", "note": "With shared crowding, 473 K. In the model all sites are alike, and each fragment and top has the best place that was found, so on this face every site can act as the step's edge, and the terraces have no paths of their own. As the precursor lands, a ligand already lets go of much of its hold on the metal, so its binding includes that, and its first barriers aren't those of the whole molecule. Whether a search finds such a form is partly chance, and can make similar precursors' binding differ by over 2 eV. The precursor's carbon has no sink in the model's main runs, so any that stays shuts the face, and limits the growth by assumption. A lack of deposition by the precursor alone, or a window's upper end, is therefore no sign that it's stable. In the other limit, if its carbon can also become graphite with no barrier, which may be too easy, the precursor alone first goes on depositing at 325 °C in rev-vdW-DF2. Only bare C atoms and chains become graphite, so any other fragments can jam the face, and delay that by over 100 K.", "rev-vdW-DF2": 598.0, "r²SCAN+rVV10": 648.0, "optB88-vdW": 623.0, "RPBE": 523.0}], "agreement": {"margin": 25.0, "all methods but RPBE": {"on_each_member's_sign": {"agree": 3, "disagree": 0}, "on_each_pair's_order": {"agree": 2, "disagree": 0, "too_close_to_tell": 1}}, "all methods": {"on_each_member's_sign": {"agree": 3, "disagree": 0}, "on_each_pair's_order": {"agree": 2, "disagree": 0, "too_close_to_tell": 1}}, "r²SCAN+rVV10 against rev-vdW-DF2": {"on_each_member's_sign": {"agree": 3, "disagree": 0}, "on_each_pair's_order": {"agree": 2, "disagree": 0, "too_close_to_tell": 1}, "mean_difference": 58.3, "mean_absolute_difference_as_percent_of_the_mean_size": 9.4, "mean_absolute_difference_in_changes_between_members_as_percent_of_their_mean_size": 14.3}, "optB88-vdW against rev-vdW-DF2": {"on_each_member's_sign": {"agree": 3, "disagree": 0}, "on_each_pair's_order": {"agree": 3, "disagree": 0}, "mean_difference": -16.7, "mean_absolute_difference_as_percent_of_the_mean_size": 5.4, "mean_absolute_difference_in_changes_between_members_as_percent_of_their_mean_size": 57.1}, "RPBE against rev-vdW-DF2": {"on_each_member's_sign": {"agree": 3, "disagree": 0}, "on_each_pair's_order": {"agree": 3, "disagree": 0}, "mean_difference": -75.0, "mean_absolute_difference_as_percent_of_the_mean_size": 12.0, "mean_absolute_difference_in_changes_between_members_as_percent_of_their_mean_size": 0.0}}}, {"quantity": "the width of the film's window of self-limited growth up to 400 °C, in K (25 for each temperature in it)", "methods_and_checks": ["Our own mean-field simulations of thermal ALD on one face of the film, every 25 °C from 50 to 650 °C, with rate constants from plane-wave DFT: rev-vdW-DF2's structures and vibrations, and each functional's single points. Doses are 10 Pa of the precursor for 2 s and 100 Pa of each co-reactant for 10 s. optB88-vdW is close kin to rev-vdW-DF2, and RPBE has no dispersion, which can give a molecule a false barrier to landing. The model has only the film's own surface and buries free carbon only where a quantity says so, so it can miss the decomposition that ends a real window. It assumes that by-products never return, so that an uphill cycle can run, that a dose of Si or B limits itself, and that just one layer of a compound film can react in a cycle, and mixes freely. It also assumes that H and a co-reactant's own species don't crowd the precursor's, though in DFT's layers they do. Many windows rest on that, so a note gives rev-vdW-DF2's value with shared crowding where it differs. Each cycle has its own list of steps, whose choice can change a carbon-bearing precursor's growth hundreds of times, and decide whether there is any. A full layer can jam, since a step's products need their whole size in it, which can give a false lack of growth. Growth can be very sensitive to those sizes: making one residue 7% smaller cut one cycle's a hundredfold, and giving fragments that differ only in H their own sizes, in place of one, moved some onsets by over 200 K, in several functionals alike. Growth counts as the film's where it's near its composition, the precursor doesn't go on depositing with its residues, and no one foreign solid stays favoured, with over one atom a nm² of its foreign elements on the face, through all the doses (in unlimited growth, the precursor's) of the last cycle, or of most of the last ones where they swing. One usually is after some dose, so a real film may be impure. Growth doesn't count as self-limited where a longer dose of the precursor, or of a co-reactant with Al or Zn, was found to raise the deposit steeply, to several layers. All four functionals put every checked deposition from a halide, a carbonyl or RuO4 too far uphill, by about half of its enthalpy's mean size, so a lack of growth, or etching, may be false even where they agree. This model missed our pass mark against published processes (70% of each outcome right, and temperatures within 50 K, better than guessing their median and 75% in order). So did an earlier version, whose cases guided its changes. It ran at its own doses, on flat faces, and is fitted to no case, but wasn't built blind to any. Growth counted, self-limited or not, at any temperature that the paper tried, unless one foreign solid stayed favoured. The figures are rev-vdW-DF2's. Its new cases are too few for a pass. Of 6 processes that grew the metal, it grew it in 3, but all of those are just old cases with one more dose. In 6 that grew an oxide or a nitride, it grew no metal, but nothing else either. For 7 precursors, its temperatures of decomposition were a mean 219 K from the published ones (42% of the absolute temperature; +162 K with its sign), or 120 K (23%; +40 K) if their carbon can become graphite, against 85 K for guessing their median. Many of the published ones are only upper bounds, and one is disputed. On the old cases, which are no test of the changes, it grew the metal in 19 of the 24 that did (RPBE in 4, and rev-vdW-DF2 in 2 if every adsorbate crowds every other), and wrongly in 3 of the 11 that didn't. It was off by 78 K (16%; +58 K) in 18 lowest reported temperatures of growth, against 47 K for guessing, and by 267 K (50%; +255 K) in 8 of decomposition, or 126 K (24%; +37 K) with graphite, against 86 K. Temperatures outside 50 to 650 °C count as those ends, and without graphite 9 of the 15 precursors didn't decompose below 650 °C. Most of the processes that grew the metal burn the ligands of Ru, Rh or Ir, and none confirms the model's growth from a chloride, or of a silicide or an aluminide. The model also missed our pass mark on published processes for Co, Cu, Ni, Pt, W and four nitrides, with no silicide or aluminide among them. They were listed beforehand, but the model was then changed after runs on closely related cycles, and a few weren't calculated. In rev-vdW-DF2 it grew the metal in 13 of 15 that did (7 if every adsorbate crowds every other, and 4 in RPBE), though two of those were only a Cu precursor's own decomposition. The count stayed at 13 until more of nitrogen's steps were added, which made it 14, but that came after these results had been seen, so the gain is no test. It grew the metal in just 2 of 12 more that had been set aside as poorer tests. It grew a conducting nitride in 2 of 10 that did, and only from 450 °C. Of 28 that gave an oxide, another nitride or nothing, it wrongly grew the conductor in 11 (4 with that crowding), and nothing in 14. With O₂ or O₃ as the only co-reactant, all 12 processes of Co, Cu, Ni and W really gave oxides, but it gave the metal in 7. It was off by a mean 122 K (23% of the absolute temperature; +89 K with its sign) in 11 lowest reported temperatures of growth, most of all on the nitrides, against 79 K for guessing their median. In 11 temperatures of decomposition, many only bounds and none on Cu or Ni, it was off by 264 K (51%; +264 K), or 135 K (26%; +84 K) with graphite, against 66 K. Those figures count as 650 °C the 2 that didn't grow below that, and the 7 that didn't decompose (1 with graphite)."], "members": [{"member": "Rh(100)", "note": "As the precursor lands, a ligand already lets go of much of its hold on the metal, so its binding includes that, and its first barriers aren't those of the whole molecule. Whether a search finds such a form is partly chance, and can make similar precursors' binding differ by over 2 eV. The precursor's carbon has no sink in the model's main runs, so any that stays shuts the face, and limits the growth by assumption. A lack of deposition by the precursor alone, or a window's upper end, is therefore no sign that it's stable. In the other limit, if its carbon can also become graphite with no barrier, which may be too easy, the precursor alone first goes on depositing at 275 °C in rev-vdW-DF2. Only bare C atoms and chains become graphite, so any other fragments can jam the face, and delay that by over 100 K. Near or below the simulated amounts of C*, DFT's layers rebuild the face or react, so their saturation is unsure, and a real face may go on reacting.", "rev-vdW-DF2": 0.0, "r²SCAN+rVV10": 0.0, "optB88-vdW": 0.0, "RPBE": 0.0}, {"member": "Rh(111)", "note": "With shared crowding, 0 K. At 375 °C rev-vdW-DF2 favours solid C after Rh(CH2CHCHCH2)Cp, by 0.99 eV an atom. The model keeps such atoms on top, for another dose to remove, so a real film may be less pure, or that solid. As the precursor lands, a ligand already lets go of much of its hold on the metal, so its binding includes that, and its first barriers aren't those of the whole molecule. Whether a search finds such a form is partly chance, and can make similar precursors' binding differ by over 2 eV. The precursor's carbon has no sink in the model's main runs, so any that stays shuts the face, and limits the growth by assumption. A lack of deposition by the precursor alone, or a window's upper end, is therefore no sign that it's stable. In the other limit, if its carbon can also become graphite with no barrier, which may be too easy, the precursor alone first goes on depositing at 450 °C in rev-vdW-DF2. Only bare C atoms and chains become graphite, so any other fragments can jam the face, and delay that by over 100 K.", "rev-vdW-DF2": 75.0, "r²SCAN+rVV10": 25.0, "optB88-vdW": 50.0, "RPBE": 50.0}, {"member": "Rh(211)", "note": "With shared crowding, 25 K. The precursor's own deposition leaves 0 K of rev-vdW-DF2's window if its carbon can also become graphite with no barrier. At 375 °C rev-vdW-DF2 favours solid C after Rh(CH2CHCHCH2)Cp, by 1.08 eV an atom. The model keeps such atoms on top, for another dose to remove, so a real film may be less pure, or that solid. In the model all sites are alike, and each fragment and top has the best place that was found, so on this face every site can act as the step's edge, and the terraces have no paths of their own. As the precursor lands, a ligand already lets go of much of its hold on the metal, so its binding includes that, and its first barriers aren't those of the whole molecule. Whether a search finds such a form is partly chance, and can make similar precursors' binding differ by over 2 eV. The precursor's carbon has no sink in the model's main runs, so any that stays shuts the face, and limits the growth by assumption. A lack of deposition by the precursor alone, or a window's upper end, is therefore no sign that it's stable. In the other limit, if its carbon can also become graphite with no barrier, which may be too easy, the precursor alone first goes on depositing at 325 °C in rev-vdW-DF2. Only bare C atoms and chains become graphite, so any other fragments can jam the face, and delay that by over 100 K.", "rev-vdW-DF2": 75.0, "r²SCAN+rVV10": 75.0, "optB88-vdW": 100.0, "RPBE": 125.0}], "agreement": {"margin": 25.0, "all methods but RPBE": {"on_each_member's_sign": {"agree": 1, "disagree": 0, "too_close_to_tell": 2}, "on_each_pair's_order": {"agree": 1, "disagree": 0, "too_close_to_tell": 2}}, "all methods": {"on_each_member's_sign": {"agree": 1, "disagree": 0, "too_close_to_tell": 2}, "on_each_pair's_order": {"agree": 1, "disagree": 0, "too_close_to_tell": 2}}, "r²SCAN+rVV10 against rev-vdW-DF2": {"on_each_member's_sign": {"agree": 1, "disagree": 0, "too_close_to_tell": 2}, "on_each_pair's_order": {"agree": 1, "disagree": 0, "too_close_to_tell": 2}, "mean_difference": -16.7, "mean_absolute_difference_as_percent_of_the_mean_size": 33.3, "mean_absolute_difference_in_changes_between_members_as_percent_of_their_mean_size": 66.7}, "optB88-vdW against rev-vdW-DF2": {"on_each_member's_sign": {"agree": 2, "disagree": 0, "too_close_to_tell": 1}, "on_each_pair's_order": {"agree": 2, "disagree": 0, "too_close_to_tell": 1}, "mean_difference": 0.0, "mean_absolute_difference_as_percent_of_the_mean_size": 33.3, "mean_absolute_difference_in_changes_between_members_as_percent_of_their_mean_size": 66.7}, "RPBE against rev-vdW-DF2": {"on_each_member's_sign": {"agree": 2, "disagree": 0, "too_close_to_tell": 1}, "on_each_pair's_order": {"agree": 2, "disagree": 0, "too_close_to_tell": 1}, "mean_difference": 8.33, "mean_absolute_difference_as_percent_of_the_mean_size": 50.0, "mean_absolute_difference_in_changes_between_members_as_percent_of_their_mean_size": 100.0}}}]}